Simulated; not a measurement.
{"material": "P6₃/mmc LiO(0001) on R-3c RhF₃(01-12)", "family": "junctions of semiconductors and insulators", "design": {"substrate": "RhF3", "film": "LiO", "fit": 1}, "method": "One abrupt interface between two stoichiometric slabs in vacuum, at 0 K, with the film strained to the substrate. Indices are on the axes of each space group's standard setting. Each crystal was relaxed beforehand in r²SCAN+rVV10 in VASP. The learned potential PET-MAD ranked its faces and endings, and with D3 chose the arrangement, and but for magnetic metals and some other magnets set the film's thinning and inner displacements and each slab's far face, which DFT holds as they are. r²SCAN+rVV10 in our DFT code (PAW, 480 eV, dipole correction) relaxed up to 6 Å on each side of the interface, and the same atoms of each slab alone, for up to three pairs of endings. The values are those of the pair with the highest work of separation less the cost of its two cuts, which is the potential's less what the bare slabs gain in DFT. Band edges are those of the unstrained bulk crystals in HSE06, plus any spin–orbit shift from r²SCAN in VASP, lined up by the atoms' potentials in each slab's middle, and followed to the interface along any field there.", "check_against_measurements": {"summary": "The valence offsets were compared with published measurements on 103 pairs, whatever face was measured, and the conduction offsets on 40, many of them derived from measured gaps. They were 0.91 and 0.93 eV off (root mean square). Half of the valence offsets were within 0.38 eV, but 19 missed by over 1 eV, and the worst by 3.9 eV. Sorted afterwards, those with a face that is said to be made neutral by a partly filled plane, or with a warning of a field, did no better than predicting no change, and those with a gap of over 6 eV were about 1.2 eV off. The work and the dipole are unchecked. About a fifth of the library was added after this comparison: most of its magnets, ordered alloys and semimetals, every crystal of over 24 atoms, and those with Pr, Nd or a noble gas.", "properties": {"valence offset": {"bar": "missed, with a mean error in a change of 0.92 eV, against a bar of 0.35 and 1.76 for predicting no change", "least_change_taken_as_resolved": "0.95 eV"}, "conduction offset": {"bar": "missed, with a mean error in a change of 0.70 eV, against a bar of 0.35 and 1.42 for predicting no change", "least_change_taken_as_resolved": "0.95 eV"}}}, "known_limit": "Our DFT code often warns that a k-mesh, which is shifted off Γ, lacks the crystal's symmetry. For 107 bulk crystals with that warning, the HSE06 gaps were within 0.1 eV of VASP's. Its effect on the slabs is untested.", "warnings": ["Nothing tests how far the two crystals would react in time, or whether this interface could be grown. Other faces, endings or oxygen contents can give very different values."], "caution": "Some of these results are doubtful; see the notes after them.", "substrate": {"formula": "RhF3", "space_group": "R-3c", "lattice_lengths_A": [4.837, 4.837, 13.542], "face": "(01-12)", "cells_in_the_ending": 1, "outer_planes_before_relaxing": "F, F₂ at 1.2 Å, Rh₂ at 1.8 Å, F₂ at 2.4 Å (the cut goes through a plane of F₂, and leaves it partly filled, with F)", "on_the_relaxed_bare_face": "each element's outermost atom lies at a depth of 0.0 Å for F and 1.7 Å for Rh", "hse06_gap_eV": 3.2, "r2scan_rvv10_gap_without_spin_orbit_coupling_eV": 1.43, "spin_orbit_coupling_included": true, "bare_ionisation_energy_eV": 9.55, "bare_electron_affinity_eV": 6.35}, "film": {"formula": "LiO", "space_group": "P6_3/mmc", "lattice_lengths_A": [3.1, 3.1, 7.562], "face": "(0001)", "cells_in_the_ending": 2, "outer_planes_before_relaxing": "Li, O₂ at 1.1 Å, Li₂ at 1.9 Å, O₂ at 2.7 Å", "on_the_relaxed_bare_face": "each element's outermost atom lies at a depth of 0.0 Å for Li and 0.5 Å for O", "note": "The lattice lengths are the unstrained crystal's, and the bare levels the strained film's.", "hse06_gap_eV": 4.36, "r2scan_rvv10_gap_without_spin_orbit_coupling_eV": 2.72, "spin_orbit_coupling_included": false, "bare_ionisation_energy_eV": 4.29, "bare_electron_affinity_eV": -0.07}, "fit": "6 cells of LiO(0001) on 2 of RhF₃(01-12), with [01-10] along [01-1-1], in 51.4 Å² and 232 atoms; the film is strained by +4.0% and −1.2% in the plane and +0.1% along its normal", "values": {"valence_offset_eV": 0.85, "conduction_offset_eV": 2.01, "work_of_separation_J_per_m2": 1.07, "shortest_distance_across_A": 1.71, "interface_dipole_eV": -4.41, "alignment": "staggered (type II), with the lower conduction edge in RhF₃ and the higher valence edge in LiO"}, "standard_errors": {}, "definitions": {"valence_offset_eV": "The film's valence edge less the substrate's.", "conduction_offset_eV": "The film's conduction edge less the substrate's.", "work_of_separation_J_per_m2": "The energy to part the interface into two relaxed slabs, with the film still strained.", "shortest_distance_across_A": "The shortest distance between an atom of the substrate and one of the film.", "interface_dipole_eV": "How far joining raises the film's levels against the substrate's, from where a common vacuum level puts them."}, "search": ["the learned potential PET-MAD, with D3's dispersion, relaxed 32 placings, and has a work of separation of 1.26 J/m² for this one", "RhF₃ ends, before relaxing and in one cell of its face, in F, F₂ at 1.2 Å, Rh₂ at 1.8 Å, F₂ at 2.4 Å (the cut goes through a plane of F₂, and leaves it partly filled, with F)", "LiO(0001) is made neutral by a partly filled outer plane, and ends, before relaxing and in 2 cells of its face, in Li, O₂ at 1.1 Å, Li₂ at 1.9 Å, O₂ at 2.7 Å"], "other_endings": [], "bonding": "shortest distance across 1.71 Å (Li–F, the film's atom first); contacts within 1.17 times their covalent radii and 0.7 Å of both atoms' shortest: Li–F 5.8 per nm² at 1.71–1.95 Å", "structure": {"cell_A": [[0.0, 5.308, 0.0], [-9.674, 0.0, 0.0], [0.0, 0.0, 57.6]], "symbols": "F F F Rh Rh F F F F F F Rh Rh F F F F F F Rh Rh F F F F F F Rh Rh F F F F F F Rh Rh F F F F F F Rh Rh F F F F F F Rh Rh F F F F F F Rh Rh F F F F F F Rh Rh F F F F F F Rh Rh F F F F F F Rh Rh F F F F F F Rh Rh F F F F F F Rh Rh F F F F F F Rh Rh F F F Li O O Li Li O O Li Li O O Li Li O O Li Li O O Li Li O O Li Li O O Li Li O O Li Li O O Li Li O O Li Li O O Li Li O O Li Li O O Li Li O O Li Li O O Li Li O O Li Li O O Li Li O O Li Li O O Li Li O O Li Li O O Li Li O O Li Li O O Li Li O O Li Li O O Li Li O O Li Li O O Li Li O O Li Li O O Li Li O O Li", "substrate_atoms": 112, "positions_from_the_learned_potential_A": [[-0.87, 2.93, 6.67], [-3.35, 3.68, 7.71], [-4.12, 1.02, 7.7], [-4.93, 2.7, 8.36], [-2.52, 0.04, 8.36], [-1.7, 1.74, 8.98], [-0.88, 4.41, 8.97], [-3.28, 5.14, 10.17], [-4.04, 2.49, 10.17], [-0.79, 0.55, 11.33], [-1.62, 3.2, 11.34], [-2.42, 4.91, 11.94], [-4.83, 2.25, 11.95], [-4.05, 3.96, 12.56], [-3.21, 1.3, 12.56], [-0.84, 2.03, 13.73], [-1.58, 4.68, 13.73], [-3.21, 2.75, 14.89], [-4.05, 0.09, 14.89], [-4.84, 1.8, 15.51], [-2.42, 4.45, 15.51], [-1.63, 0.85, 16.13], [-0.79, 3.51, 16.13], [-3.25, 4.23, 17.29], [-4.0, 1.58, 17.29], [-0.79, 4.95, 18.46], [-1.63, 2.3, 18.46], [-2.42, 4.0, 19.07], [-4.84, 1.35, 19.07], [-4.05, 3.06, 19.69], [-3.21, 0.4, 19.69], [-0.84, 1.13, 20.85], [-1.58, 3.78, 20.85], [-3.21, 1.85, 22.02], [-4.05, 4.5, 22.02], [-4.84, 0.9, 22.64], [-2.42, 3.55, 22.64], [-1.63, 5.26, 23.25], [-0.79, 2.61, 23.25], [-3.25, 3.33, 24.42], [-4.0, 0.68, 24.42], [-0.79, 4.05, 25.58], [-1.63, 1.4, 25.58], [-2.42, 3.1, 26.2], [-4.84, 0.45, 26.19], [-4.04, 2.15, 26.8], [-3.22, 4.8, 26.81], [-0.79, 0.22, 28.02], [-1.58, 2.89, 27.97], [-3.18, 0.94, 29.09], [-3.98, 3.57, 29.17], [-4.76, 5.29, 29.75], [-2.35, 2.6, 29.81], [-1.43, 4.23, 30.59], [-0.77, 1.6, 30.52], [-3.84, 5.13, 31.42], [-5.71, 2.93, 6.67], [-8.19, 3.68, 7.71], [-8.96, 1.02, 7.7], [-0.1, 2.7, 8.36], [-7.36, 0.04, 8.36], [-6.53, 1.74, 8.98], [-5.72, 4.41, 8.97], [-8.11, 5.14, 10.17], [-8.87, 2.49, 10.17], [-5.63, 0.55, 11.33], [-6.46, 3.2, 11.34], [-7.25, 4.91, 11.94], [-9.67, 2.25, 11.95], [-8.88, 3.96, 12.56], [-8.05, 1.3, 12.56], [-5.67, 2.03, 13.73], [-6.42, 4.68, 13.73], [-8.05, 2.75, 14.89], [-8.88, 0.09, 14.89], [-9.67, 1.8, 15.51], [-7.26, 4.45, 15.51], [-6.46, 0.85, 16.13], [-5.63, 3.51, 16.13], [-8.09, 4.23, 17.29], [-8.84, 1.58, 17.29], [-5.63, 4.95, 18.46], [-6.46, 2.3, 18.46], [-7.26, 4.0, 19.07], [-9.67, 1.35, 19.07], [-8.88, 3.06, 19.69], [-8.05, 0.4, 19.69], [-5.67, 1.13, 20.85], [-6.42, 3.78, 20.85], [-8.05, 1.85, 22.02], [-8.88, 4.5, 22.02], [-9.67, 0.9, 22.64], [-7.26, 3.55, 22.64], [-6.46, 5.26, 23.25], [-5.63, 2.61, 23.25], [-8.09, 3.33, 24.42], [-8.84, 0.68, 24.42], [-5.63, 4.05, 25.58], [-6.46, 1.4, 25.58], [-7.25, 3.1, 26.2], [-9.67, 0.45, 26.2], [-8.87, 2.14, 26.82], [-8.06, 4.8, 26.81], [-5.68, 0.2, 27.98], [-6.41, 2.89, 27.96], [-7.99, 0.91, 29.15], [-8.83, 3.55, 29.18], [-9.59, 5.26, 29.79], [-7.18, 2.62, 29.81], [-6.31, 4.28, 30.56], [-5.59, 1.63, 30.49], [-8.83, 4.98, 31.58], [-2.44, 1.78, 50.93], [-5.66, 3.47, 50.22], [-4.05, 0.94, 50.38], [-4.05, 2.8, 49.5], [-2.44, 5.22, 49.65], [-5.66, 3.54, 48.69], [-4.05, 0.93, 48.85], [-2.44, 1.8, 47.68], [-4.05, 4.47, 47.65], [-4.05, 2.72, 46.56], [-2.44, 0.06, 46.56], [-5.66, 3.58, 45.79], [-4.05, 0.93, 45.79], [-4.05, 2.72, 45.02], [-2.44, 0.06, 45.02], [-2.44, 1.81, 43.89], [-4.05, 4.47, 43.89], [-5.66, 3.56, 42.77], [-4.05, 0.9, 42.77], [-4.05, 2.69, 42.0], [-2.44, 0.04, 42.0], [-5.66, 3.56, 41.23], [-4.05, 0.9, 41.23], [-2.44, 1.81, 40.11], [-4.05, 4.47, 40.11], [-4.05, 2.72, 38.99], [-2.44, 0.06, 38.99], [-5.66, 3.58, 38.22], [-4.05, 0.93, 38.22], [-4.05, 2.73, 37.48], [-2.43, 0.07, 37.48], [-2.43, 1.8, 36.28], [-4.05, 4.43, 36.26], [-5.66, 3.59, 35.19], [-4.05, 0.89, 35.4], [-4.05, 2.57, 34.28], [-2.4, 0.1, 34.42], [-5.66, 3.61, 33.68], [-4.05, 0.79, 33.91], [-4.06, 4.46, 32.98], [-5.66, 1.78, 50.93], [-8.88, 3.47, 50.22], [-7.27, 0.94, 50.38], [-7.27, 2.8, 49.5], [-5.67, 5.22, 49.65], [-8.89, 3.54, 48.69], [-7.28, 0.93, 48.85], [-5.66, 1.8, 47.68], [-7.28, 4.47, 47.65], [-7.27, 2.72, 46.56], [-5.66, 0.06, 46.56], [-8.89, 3.58, 45.79], [-7.28, 0.93, 45.79], [-7.27, 2.72, 45.02], [-5.66, 0.06, 45.02], [-5.66, 1.81, 43.89], [-7.27, 4.47, 43.89], [-8.89, 3.56, 42.77], [-7.27, 0.9, 42.77], [-7.27, 2.69, 42.0], [-5.66, 0.04, 42.0], [-8.89, 3.56, 41.23], [-7.27, 0.9, 41.23], [-5.66, 1.81, 40.11], [-7.27, 4.47, 40.11], [-7.27, 2.72, 38.99], [-5.66, 0.06, 38.99], [-8.89, 3.58, 38.22], [-7.28, 0.93, 38.22], [-7.27, 2.72, 37.48], [-5.66, 0.07, 37.48], [-5.66, 1.81, 36.29], [-7.28, 4.42, 36.26], [-8.88, 3.58, 35.24], [-7.27, 0.89, 35.3], [-7.26, 2.63, 34.22], [-5.69, 0.11, 34.44], [-8.87, 3.61, 33.74], [-7.27, 0.84, 33.8], [-7.35, 4.6, 32.69], [-8.89, 1.78, 50.93], [-2.44, 3.47, 50.22], [-0.82, 0.94, 50.38], [-0.82, 2.8, 49.5], [-8.89, 5.22, 49.65], [-2.44, 3.54, 48.69], [-0.83, 0.93, 48.85], [-8.89, 1.8, 47.68], [-0.83, 4.47, 47.65], [-0.83, 2.72, 46.56], [-8.89, 0.06, 46.56], [-2.44, 3.58, 45.79], [-0.83, 0.93, 45.79], [-0.83, 2.72, 45.02], [-8.89, 0.06, 45.02], [-8.89, 1.81, 43.89], [-0.83, 4.47, 43.89], [-2.44, 3.56, 42.77], [-0.83, 0.9, 42.77], [-0.83, 2.69, 42.0], [-8.89, 0.04, 42.0], [-2.44, 3.56, 41.23], [-0.82, 0.9, 41.23], [-8.89, 1.81, 40.11], [-0.83, 4.47, 40.11], [-0.83, 2.72, 38.99], [-8.89, 0.06, 38.99], [-2.44, 3.58, 38.22], [-0.83, 0.93, 38.22], [-0.82, 2.72, 37.48], [-8.88, 0.07, 37.48], [-8.89, 1.82, 36.27], [-0.82, 4.42, 36.25], [-2.43, 3.57, 35.15], [-0.82, 0.88, 35.3], [-0.82, 2.61, 34.21], [-8.88, 0.11, 34.43], [-2.43, 3.6, 33.64], [-0.81, 0.82, 33.8], [-0.7, 4.55, 32.69]], "relaxed_positions_A": [[-0.87, 2.93, 6.67], [-3.35, 3.68, 7.71], [-4.12, 1.02, 7.7], [-4.93, 2.7, 8.36], [-2.52, 0.04, 8.36], [-1.7, 1.74, 8.98], [-0.88, 4.41, 8.97], [-3.28, 5.14, 10.17], [-4.04, 2.49, 10.17], [-0.79, 0.55, 11.33], [-1.62, 3.2, 11.34], [-2.42, 4.91, 11.94], [-4.83, 2.25, 11.95], [-4.05, 3.96, 12.56], [-3.21, 1.3, 12.56], [-0.84, 2.03, 13.73], [-1.58, 4.68, 13.73], [-3.21, 2.75, 14.89], [-4.05, 0.09, 14.89], [-4.84, 1.8, 15.51], [-2.42, 4.45, 15.51], [-1.63, 0.85, 16.13], [-0.79, 3.51, 16.13], [-3.25, 4.23, 17.29], [-4.0, 1.58, 17.29], [-0.79, 4.95, 18.46], [-1.63, 2.3, 18.46], [-2.42, 4.0, 19.07], [-4.84, 1.35, 19.07], [-4.05, 3.06, 19.69], [-3.21, 0.4, 19.69], [-0.84, 1.13, 20.85], [-1.58, 3.78, 20.85], [-3.21, 1.85, 22.02], [-4.05, 4.5, 22.02], [-4.84, 0.9, 22.64], [-2.42, 3.55, 22.64], [-1.63, 5.26, 23.25], [-0.79, 2.61, 23.25], [-3.25, 3.33, 24.42], [-4.0, 0.68, 24.42], [-0.79, 4.05, 25.58], [-1.63, 1.4, 25.58], [-2.42, 3.1, 26.2], [-4.84, 0.45, 26.19], [-4.05, 2.16, 26.79], [-3.21, 4.81, 26.8], [-0.8, 0.22, 28.0], [-1.56, 2.9, 27.96], [-3.19, 0.95, 29.06], [-3.98, 3.58, 29.13], [-4.76, 5.3, 29.73], [-2.37, 2.6, 29.78], [-1.46, 4.23, 30.55], [-0.78, 1.61, 30.48], [-3.8, 5.13, 31.38], [-5.71, 2.93, 6.67], [-8.19, 3.68, 7.71], [-8.96, 1.02, 7.7], [-0.1, 2.7, 8.36], [-7.36, 0.04, 8.36], [-6.53, 1.74, 8.98], [-5.72, 4.41, 8.97], [-8.11, 5.14, 10.17], [-8.87, 2.49, 10.17], [-5.63, 0.55, 11.33], [-6.46, 3.2, 11.34], [-7.25, 4.91, 11.94], [-9.67, 2.25, 11.95], [-8.88, 3.96, 12.56], [-8.05, 1.3, 12.56], [-5.67, 2.03, 13.73], [-6.42, 4.68, 13.73], [-8.05, 2.75, 14.89], [-8.88, 0.09, 14.89], [-9.67, 1.8, 15.51], [-7.26, 4.45, 15.51], [-6.46, 0.85, 16.13], [-5.63, 3.51, 16.13], [-8.09, 4.23, 17.29], [-8.84, 1.58, 17.29], [-5.63, 4.95, 18.46], [-6.46, 2.3, 18.46], [-7.26, 4.0, 19.07], [-9.67, 1.35, 19.07], [-8.88, 3.06, 19.69], [-8.05, 0.4, 19.69], [-5.67, 1.13, 20.85], [-6.42, 3.78, 20.85], [-8.05, 1.85, 22.02], [-8.88, 4.5, 22.02], [-9.67, 0.9, 22.64], [-7.26, 3.55, 22.64], [-6.46, 5.26, 23.25], [-5.63, 2.61, 23.25], [-8.09, 3.33, 24.42], [-8.84, 0.68, 24.42], [-5.63, 4.05, 25.58], [-6.46, 1.4, 25.58], [-7.25, 3.1, 26.2], [-9.67, 0.45, 26.2], [-8.87, 2.15, 26.81], [-8.05, 4.81, 26.81], [-5.69, 0.21, 27.97], [-6.4, 2.89, 27.95], [-8.0, 0.92, 29.14], [-8.82, 3.56, 29.16], [-9.6, 5.27, 29.77], [-7.19, 2.62, 29.8], [-6.32, 4.29, 30.55], [-5.58, 1.65, 30.46], [-8.84, 4.98, 31.55], [-2.43, 1.77, 50.95], [-5.66, 3.45, 50.23], [-4.05, 0.92, 50.39], [-4.05, 2.78, 49.51], [-2.44, 5.2, 49.67], [-5.66, 3.52, 48.71], [-4.05, 0.92, 48.87], [-2.43, 1.78, 47.69], [-4.05, 4.45, 47.67], [-4.05, 2.7, 46.57], [-2.44, 0.05, 46.57], [-5.66, 3.57, 45.8], [-4.05, 0.91, 45.8], [-4.05, 2.7, 45.03], [-2.44, 0.05, 45.03], [-2.44, 1.79, 43.91], [-4.05, 4.45, 43.91], [-5.66, 3.54, 42.79], [-4.05, 0.89, 42.79], [-4.05, 2.68, 42.02], [-2.44, 0.02, 42.02], [-5.66, 3.54, 41.25], [-4.05, 0.89, 41.25], [-2.44, 1.79, 40.13], [-4.05, 4.45, 40.13], [-4.05, 2.7, 39.01], [-2.44, 0.05, 39.01], [-5.66, 3.57, 38.24], [-4.05, 0.91, 38.24], [-4.05, 2.71, 37.48], [-2.43, 0.05, 37.49], [-2.43, 1.81, 36.34], [-4.05, 4.44, 36.32], [-5.66, 3.59, 35.16], [-4.05, 0.9, 35.36], [-4.06, 2.59, 34.3], [-2.41, 0.11, 34.43], [-5.67, 3.62, 33.65], [-4.05, 0.81, 33.88], [-4.07, 4.46, 32.94], [-5.66, 1.77, 50.95], [-8.88, 3.45, 50.23], [-7.27, 0.92, 50.39], [-7.27, 2.78, 49.51], [-5.67, 5.2, 49.67], [-8.89, 3.52, 48.71], [-7.27, 0.92, 48.87], [-5.66, 1.78, 47.69], [-7.28, 4.45, 47.67], [-7.27, 2.7, 46.57], [-5.66, 0.05, 46.57], [-8.89, 3.57, 45.8], [-7.27, 0.91, 45.8], [-7.27, 2.7, 45.03], [-5.66, 0.05, 45.03], [-5.66, 1.79, 43.91], [-7.27, 4.45, 43.91], [-8.89, 3.54, 42.79], [-7.27, 0.89, 42.79], [-7.27, 2.68, 42.02], [-5.66, 0.02, 42.02], [-8.88, 3.54, 41.25], [-7.27, 0.89, 41.25], [-5.66, 1.79, 40.13], [-7.27, 4.45, 40.13], [-7.27, 2.7, 39.01], [-5.66, 0.05, 39.01], [-8.89, 3.57, 38.24], [-7.27, 0.91, 38.24], [-7.27, 2.71, 37.48], [-5.66, 0.05, 37.49], [-5.67, 1.81, 36.34], [-7.29, 4.43, 36.3], [-8.89, 3.57, 35.21], [-7.28, 0.9, 35.27], [-7.27, 2.65, 34.24], [-5.69, 0.12, 34.45], [-8.89, 3.62, 33.72], [-7.28, 0.85, 33.78], [-7.31, 4.6, 32.6], [-8.88, 1.77, 50.95], [-2.43, 3.45, 50.23], [-0.82, 0.92, 50.39], [-0.82, 2.78, 49.51], [-8.89, 5.2, 49.67], [-2.44, 3.52, 48.71], [-0.82, 0.92, 48.87], [-8.88, 1.78, 47.69], [-0.83, 4.45, 47.67], [-0.82, 2.7, 46.57], [-8.89, 0.05, 46.57], [-2.44, 3.57, 45.8], [-0.82, 0.91, 45.8], [-0.82, 2.7, 45.03], [-8.89, 0.05, 45.03], [-8.89, 1.79, 43.91], [-0.82, 4.45, 43.91], [-2.44, 3.54, 42.79], [-0.82, 0.89, 42.79], [-0.82, 2.68, 42.02], [-8.89, 0.02, 42.02], [-2.44, 3.54, 41.25], [-0.82, 0.89, 41.25], [-8.89, 1.79, 40.13], [-0.82, 4.45, 40.13], [-0.82, 2.7, 39.01], [-8.89, 0.05, 39.01], [-2.44, 3.57, 38.24], [-0.82, 0.91, 38.24], [-0.82, 2.71, 37.48], [-8.89, 0.05, 37.48], [-8.89, 1.81, 36.32], [-0.81, 4.42, 36.3], [-2.44, 3.57, 35.15], [-0.82, 0.88, 35.27], [-0.83, 2.63, 34.23], [-8.88, 0.12, 34.41], [-2.44, 3.61, 33.65], [-0.82, 0.83, 33.78], [-0.73, 4.54, 32.62]], "largest_force_eV_per_A": 0.024}, "notes_on_the_results": {"warnings": ["Alone, the slab of RhF₃ has states deep in its gap, as a face that isn't fully reconstructed does. Its bare levels, the dipole and the work may therefore be far from a real surface's, and so may the line-up where the crystals hardly bond.", "LiO's bare levels, and so the dipole, are those of its partly filled plane, and may be far from a real surface's. So may the line-up, where the crystals hardly bond.", "The joined cell has next to no gap in r²SCAN, so the offsets depend on how the states there are filled."]}, "run_times": ["structure search with the learned potential PET-MAD and D3 (232 atoms): 590 s on 16 vCPUs (AMD EPYC).", "r²SCAN+rVV10 potentials and edges of a bulk crystal in our DFT code, 2 runs (8 atoms): 4 s each on 16 vCPUs (AMD EPYC).", "HSE06 band edges of a bulk crystal in our DFT code, 2 runs (8 atoms): 3 to 6 s each on 16 vCPUs (AMD EPYC).", "r²SCAN+rVV10 relaxation of a slab in our DFT code, 3 runs (112 to 232 atoms): 65 to 841 s each on 16 vCPUs (AMD EPYC, Intel Xeon).", "r²SCAN+rVV10 single point of a slab in our DFT code, 3 runs (112 to 232 atoms): 26 to 240 s each on 16 vCPUs (Intel Xeon)."]}